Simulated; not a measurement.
{"series": "Adsorption of ZnEt2 on rutile SnO₂(110)", "what_changes": "how the surface is ended", "about": "These values are gathered from the members' own records, and the series may have further members that aren't given here. A pair of members is compared in the methods that have both. The methods disagree on it if two put it in opposite orders, each by more than any stated margin, and it's otherwise too close to tell if one is within that margin. Signs are counted likewise. A percentage is null where the mean size is within the margin. Agreement between methods doesn't show that they're right.", "quantities": [{"quantity": "adsorption energy, in eV", "methods_and_checks": ["Plane-wave PAW DFT, with one adsorbate in a periodic slab's cell. A learned potential proposed the poses, r²SCAN+rVV10 relaxed the best, and the other functionals took its lowest structure, which they relaxed again on metals and left as it was elsewhere, so another form may be lower in them. Each value is for the lowest structure found in which the adsorbate stays whole, counted from the clean slab and the free adsorbate, and is negative for binding. A member that reacted in every start, or in effect in its lowest structure, is missing. Reactions weren't searched for and no barrier was calculated, so a member with no remark on a lower product may be only metastable too. Members can also differ in their cell, as each one's coverage shows, and unlike surfaces in their slab's thickness and in how fully they're ended."], "members": [{"member": "bare rutile SnO₂(110)", "note": "0.8 per nm²; Zn bonded to the surface's O at 2.02 Å; on a denser k-mesh than usual; this state may have a partly filled band, so its energy may depend more than usual on the coverage; the search also met a lower product of a reaction, at -2.99 eV in r²SCAN+rVV10; that product may have a partly filled band, so its energy may depend more than usual on the coverage; its class is unchecked against measurements; its own record has a doubt", "r²SCAN+rVV10": -1.42, "rev-vdW-DF2": -1.29, "RPBE-D3": -1.09}, {"member": "fluorinated rutile SnO₂(110), with 4.7 terminal F and 4.7 bridging F per nm²", "note": "0.8 per nm²; Zn bonded to the surface's F at 2.03 Å; on a denser k-mesh than usual; this state may have a partly filled band, so its energy may depend more than usual on the coverage; the search also met a lower product of a reaction, at -2.58 eV in r²SCAN+rVV10; that product may have a partly filled band, so its energy may depend more than usual on the coverage; its class is unchecked against measurements; its own record has a doubt", "r²SCAN+rVV10": -1.72, "rev-vdW-DF2": -1.81, "RPBE-D3": -1.66}, {"member": "hydroxylated rutile SnO₂(110), with 4.7 terminal OH and 4.7 bridging OH per nm²", "note": "0.8 per nm²; no bond to the surface; the search also met a lower product of a reaction, at -1.04 eV in r²SCAN+rVV10; that product may have a partly filled band, so its energy may depend more than usual on the coverage; its class is unchecked against measurements; its own record has a doubt", "r²SCAN+rVV10": -0.7, "rev-vdW-DF2": -0.5, "RPBE-D3": -0.61, "HSE06-D3": -0.71}], "agreement": {"margin": 0.05, "all methods": {"on_each_member's_sign": {"agree": 3, "disagree": 0}, "on_each_pair's_order": {"agree": 3, "disagree": 0}}, "rev-vdW-DF2 against r²SCAN+rVV10": {"on_each_member's_sign": {"agree": 3, "disagree": 0}, "on_each_pair's_order": {"agree": 3, "disagree": 0}, "mean_difference": 0.08, "mean_absolute_difference_as_percent_of_the_mean_size": 10.9, "mean_absolute_difference_in_changes_between_members_as_percent_of_their_mean_size": 28.4}, "RPBE-D3 against r²SCAN+rVV10": {"on_each_member's_sign": {"agree": 3, "disagree": 0}, "on_each_pair's_order": {"agree": 3, "disagree": 0}, "mean_difference": 0.16, "mean_absolute_difference_as_percent_of_the_mean_size": 12.5, "mean_absolute_difference_in_changes_between_members_as_percent_of_their_mean_size": 26.5}}}]}